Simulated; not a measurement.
{"formula": "Be4(P2S6)3", "space_group": "C2/m", "property": "band gap", "method": {"name": "HSE06, without phonons or spin–orbit coupling, but for the values that name the coupling", "program": "dft", "known_error": "In our tests on 150 semiconductors to which it gave 1 to 4 eV, HSE06 missed the measured gap by 0.3 eV on average, and was up to about 1 eV too narrow in ionic ones."}, "notes": ["Coordinates of k are in the reciprocal axes of the conventional cell."], "structure": {"cell": {"a": 17.899, "b": 10.143, "c": 6.408, "beta": 97.63}, "sites": [["Be", "8j", 0.1228, 0.1699, 0.1794], ["P", "4i", 0.0253, 0, 0.8545], ["P", "4i", 0.2704, 0, 0.1202], ["P", "4i", 0.3702, 0, 0.8018], ["S", "4i", 0.0779, 0, 0.3385], ["S", "4i", 0.2511, 0, 0.7847], ["S", "4i", 0.3887, 0, 0.1373], ["S", "8j", 0.0835, 0.1686, 0.8503], ["S", "8j", 0.0865, 0.3423, 0.3274], ["S", "8j", 0.2398, 0.1672, 0.2519]], "relaxed_in": "r²SCAN+rVV10", "starting_structure": "a guess, made by putting other elements into another crystal's structure, and relaxing or resizing it with learned potentials"}, "values": {"band_gap_eV": 2.75, "gap_type": "indirect", "valence_top_at": "zone-boundary point k = (1, 0, 0)", "conduction_bottom_at": "zone-boundary point k = (0, 0, 0.5)", "least_direct_gap_eV": 2.79, "least_direct_gap_at": "zone-boundary point k = (0, 0, 0.5)", "band_gap_with_spin_orbit_eV": 2.75}, "ground_state": {"method": "r²SCAN+rVV10", "program": "dft", "energy_above_hull_meV_per_atom": 7, "band_gap_eV": 2.0, "magnetic_order": "none"}, "notes_on_the_results": {"notes": ["Spin–orbit coupling doesn't change the gap in r²SCAN on this structure, and so is taken not to change HSE06's."]}, "run_times": {"this_property": ["HSE06 single point with band energies (28 atoms, 30 k-points, bands at 4 k-points): 36 s on 32 vCPUs (Intel Xeon).", "r²SCAN single point (28 atoms, 24 k-points): 17 s on 4 vCPUs (Intel Xeon).", "r²SCAN single point (28 atoms, 75 k-points): 29 s on 16 vCPUs (Intel Xeon).", "r²SCAN single point with band energies, 2 runs (28 atoms, 24 k-points): 9 s (bands at 10 k-points) and 16 s (bands at 36 k-points) on 16 vCPUs (Intel Xeon).", "r²SCAN+SOC single point with band energies (28 atoms, 24 k-points, with a search for the band edges over many further k-points): 39 s on 16 vCPUs (Intel Xeon).", "Together these used 45 vCPU-minutes.", "Of these, the runs added for a study of the band edges with spin–orbit coupling (methods run: r²SCAN, r²SCAN+SOC) used 26 vCPU-minutes.", "A calculation may also rest on runs that weren't added for it."]}}